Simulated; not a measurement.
{"material": "perovskite SrTiO₃ with 3 La for Sr and 3 Al for Ti in 8 formula units, with its cations in a quasi-random order, stress-free", "wanted": "its energy against competing phases", "series": ["perovskite SrTiO₃ with n times 1 La for Sr and 1 Al for Ti, with its cations in a quasi-random order, stress-free: the share changes", "perovskite SrTiO₃ with 3 M for Sr and 3 Al for Ti in 8 formula units, with its cations in a quasi-random order, stress-free: M changes", "perovskite ATiO₃ with 3 La for A and 3 Al for Ti in 8 formula units, with its cations in a quasi-random order, stress-free: A changes"], "method": "Plane-wave PAW DFT in VASP 6.6.1 (a patched build, r10), at 0 K and without spin, in a neutral periodic cell, Sr₅La₃Ti₅Al₃O₂₄. It has a cutoff of 600 eV, mostly the GW potentials, a correction for Pulay stress, and 8 k-points, moved a quarter of a step off Γ. Its cations' order is the one in that cell whose pair correlations are nearest to a random alloy's. The learned potential PET-MAD searched for distortions from 34 shaken starts, and PBEsol relaxed its lowest minimum. As the cell repeats, its added La and Al atoms form endless sheets of sites under 4 Å apart. Each functional relaxed the atoms and the lattice itself, and went on downhill wherever a vibration at Γ was unstable, alone or with a strain, whose stiffness was taken from the learned potential. So only distortions with this cell's period were tried. Each other phase has its own search and relaxations, in a cell and on a k-mesh of its own. HSE06's energies are for the r²SCAN+rVV10 structures, as PBEsol's on a fine k-mesh plus the hybrid's change from it on a coarse one.", "definitions": "A formula unit is that of the undoped host, SrTiO₃, with its share of any added or missing atoms. Energies have no zero-point or thermal part, and no surfaces. A cell's framework is the bonds of the cations on Ti's sites, up to 1.3 times each one's mean length. The cell counts as its phase while it keeps most of the ideal framework's bonds, gains few others, and keeps roughly its shape, so it may be tilted, distorted, or rebuilt around a dopant. Coordinations are Hoppe's effective ones. Other compounds of these elements, which weren't tried, may lie lower.", "known_errors": ["These energies have no check against measurements for such oxides.", "In four cases, finer k-meshes moved these energies by up to 1.5 meV per formula unit (6% of that difference), and HSE06's by up to 4 meV (1% of that one).", "A doped cell is one arrangement, and not an average over them. So the arrangement, and the cell's shape, can decide the sign of a change, and of a trend with the share.", "The learned potential slightly favours polar forms. Of the first 135 cells that were searched again from another seed, two ended lower, by 1 and 4 meV per formula unit. "], "a_formula_unit_could_split_into": {"perovskite SrTiO₃": 0.625, "perovskite LaAlO₃": 0.375}, "its energy over the compounds into which it could split, in meV per formula unit": {"r²SCAN+rVV10": 46.5, "PBEsol": 34.0, "LDA": 29.0, "HSE06": 44.5, "methods_agree_on_the_sign": "yes"}, "each_phase_in_r²SCAN+rVV10": {"perovskite": {"space_group": "P1", "a_b_c_A": [3.84, 3.84, 3.877], "volume_per_formula_unit_A3": 57.18, "mean_bond_A_and_coordination": {"Sr": [2.704, 11.1], "La": [2.647, 10.9], "Ti": [1.945, 6.0], "Al": [1.919, 6.0]}, "framework's_bonds": {"ideal": 48, "lost": 0, "new": 0}, "largest_shift_from_an_ideal_site_A": 0.35, "HSE06_gap_eV": 3.45}, "perovskite SrTiO₃": {"space_group": "Cc", "a_b_c_A": [3.899, 3.899, 3.894], "volume_per_formula_unit_A3": 59.2, "mean_bond_A_and_coordination": {"Sr": [2.743, 11.7], "Ti": [1.949, 5.9]}, "framework's_bonds": {"ideal": 24, "lost": 0, "new": 0}, "largest_shift_from_an_ideal_site_A": 0.13, "HSE06_gap_eV": 3.49}, "perovskite LaAlO₃": {"space_group": "Imma", "a_b_c_A": [3.784, 3.775, 3.784], "volume_per_formula_unit_A3": 54.04, "mean_bond_A_and_coordination": {"La": [2.65, 11.4], "Al": [1.896, 6.0]}, "framework's_bonds": {"ideal": 24, "lost": 0, "new": 0}, "largest_shift_from_an_ideal_site_A": 0.18, "HSE06_gap_eV": 5.15}}, "run_times": ["a search with the learned potential PET-MAD, 3 runs (20 to 40 atoms): 97 to 169 s each on 16 vCPUs (AMD EPYC).", "PBEsol relaxation in VASP, 2 runs (40 atoms): 297 to 1,009 s each on 32 vCPUs (AMD EPYC).", "PBEsol forces on displaced atoms in VASP, 13 runs (40 atoms): 1,090 to 2,224 s each on 32 vCPUs (AMD EPYC, Intel Xeon).", "r²SCAN+rVV10 relaxation in VASP, 2 runs (40 atoms): 898 to 1,308 s each on 32 vCPUs (AMD EPYC).", "PBEsol permittivity and Born charges by perturbation theory in VASP, 2 runs (40 atoms): 1,317 to 4,348 s each on 32 vCPUs (AMD EPYC, Intel Xeon).", "r²SCAN+rVV10 forces on displaced atoms in VASP, 8 runs (40 atoms): 685 to 1,309 s each on 32 vCPUs (AMD EPYC, Intel Xeon).", "r²SCAN+rVV10 relaxation under constant forces in VASP, 4 runs (40 atoms): 823 to 1,840 s each on 32 vCPUs (AMD EPYC, Intel Xeon).", "r²SCAN+rVV10 levels on a fine mesh in VASP (40 atoms): 567 s on 32 vCPUs (AMD EPYC).", "PBEsol relaxation under constant forces in VASP, 2 runs (40 atoms): 760 to 894 s each on 32 vCPUs (AMD EPYC).", "PBEsol levels on a fine mesh in VASP, 2 runs (40 atoms): 701 to 1,069 s each on 32 vCPUs (AMD EPYC).", "LDA relaxation in VASP (40 atoms): 394 s on 32 vCPUs (AMD EPYC).", "LDA forces on displaced atoms in VASP, 6 runs (40 atoms): 137 to 1,137 s each on 32 vCPUs (AMD EPYC, Intel Xeon).", "LDA permittivity and Born charges by perturbation theory in VASP (40 atoms): 1,379 s on 32 vCPUs (AMD EPYC).", "LDA relaxation under constant forces in VASP, 2 runs (40 atoms): 551 to 556 s each on 32 vCPUs (AMD EPYC).", "LDA levels on a fine mesh in VASP (40 atoms): 636 s on 32 vCPUs (AMD EPYC).", "HSE06 single point in VASP, 3 runs (20 to 40 atoms): 255 to 736 s each on 32 vCPUs (AMD EPYC).", "dielectric-dependent hybrid single point in VASP (40 atoms): 1,259 s on 32 vCPUs (AMD EPYC).", "PBEsol relaxation in VASP, 6 runs (20 atoms): 97 to 380 s each on 16 vCPUs (AMD EPYC, Intel Xeon).", "PBEsol forces on displaced atoms in VASP, 4 runs (20 atoms): 868 to 1,289 s each on 16 vCPUs (AMD EPYC, Intel Xeon).", "r²SCAN+rVV10 relaxation in VASP, 3 runs (20 atoms): 293 to 1,237 s each on 16 vCPUs (AMD EPYC).", "PBEsol permittivity and Born charges by perturbation theory in VASP, 2 runs (20 atoms): 805 to 1,308 s each on 16 vCPUs (AMD EPYC).", "r²SCAN+rVV10 forces on displaced atoms in VASP, 5 runs (20 atoms): 537 to 840 s each on 16 vCPUs (AMD EPYC).", "LDA relaxation in VASP, 2 runs (20 atoms): 229 to 856 s each on 16 vCPUs (AMD EPYC).", "LDA forces on displaced atoms in VASP, 3 runs (20 atoms): 135 to 360 s each on 16 vCPUs (AMD EPYC).", "PBEsol levels on a fine mesh in VASP, 2 runs (20 atoms): 130 to 176 s each on 16 vCPUs (AMD EPYC)."]}